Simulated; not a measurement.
{"series": "Diffusion of Ta in place of Si, with one Si vacancy, along grain boundaries of WSi2 (C11b)", "what_changes": "the boundary", "about": "These values are gathered from the members' own records, and the series may have further members that aren't given here. A pair of members is compared in the methods that have both. The methods disagree on it if two put it in opposite orders, each by more than any stated margin, and it's otherwise too close to tell if one is within that margin. Signs are counted likewise. A percentage is null where the mean size is within the margin. Agreement between methods doesn't show that they're right.", "quantities": [{"quantity": "migration barrier in the easiest direction, in eV", "methods_and_checks": ["r²SCAN forms and saddles in the DFT code, from a learned potential's search, with the other methods as single points on those structures, scaled to their own lattices. They're at 0 K, with one defect in a small periodic cell. Each migration barrier counts from the lowest state in its own cell, so a boundary that binds the mover can have a higher one than the crystal and still carry more. A migration barrier leaves out the cost of forming the defect. Antisites weren't sought beside a guest, while one of the host's own defects stands for any small group that was found with that atom less or more. Too few measurements could be compared to pass or fail our migration barriers in conducting compounds. The mean error of r²SCAN was 1.56 eV for 3 loosely measured activation energies of guests in films of TiN (205% of their size, with all of ours too high). Such measurements disagree widely, and a film may have open gaps between its grains."], "members": [{"member": "(211) twin boundary", "r²SCAN": 3.63, "PBEsol": 3.46, "RPBE": 3.22}, {"member": "(112)[1-10] symmetric tilt boundary", "note": "For Ta in place of Si, with one Si vacancy, at the boundary: its highest hop along [1-10] moves 4 atoms at once, by 7.6 Å in all, in a cell only 9.1 Å wide, so its barrier may depend on that width.", "r²SCAN": 3.26, "PBEsol": 3.24, "RPBE": 2.97}, {"member": "(114)[1-10] symmetric tilt boundary", "r²SCAN": 2.88, "PBEsol": 2.75, "RPBE": 2.57}], "agreement": {"margin": 0.05, "all methods": {"on_each_member's_sign": {"agree": 3, "disagree": 0}, "on_each_pair's_order": {"agree": 3, "disagree": 0}}, "PBEsol against r²SCAN": {"on_each_member's_sign": {"agree": 3, "disagree": 0}, "on_each_pair's_order": {"agree": 3, "disagree": 0}, "mean_difference": -0.107, "mean_absolute_difference_as_percent_of_the_mean_size": 3.3, "mean_absolute_difference_in_changes_between_members_as_percent_of_their_mean_size": 20.0}, "RPBE against r²SCAN": {"on_each_member's_sign": {"agree": 3, "disagree": 0}, "on_each_pair's_order": {"agree": 3, "disagree": 0}, "mean_difference": -0.337, "mean_absolute_difference_as_percent_of_the_mean_size": 10.3, "mean_absolute_difference_in_changes_between_members_as_percent_of_their_mean_size": 16.0}}}, {"quantity": "segregation energy of the lowest state, in eV (negative where it's bound)", "methods_and_checks": [{"for": ["(211) twin boundary", "(114)[1-10] symmetric tilt boundary"], "about": "r²SCAN forms and saddles in the DFT code, from a learned potential's search, with the other methods as single points on those structures, scaled to their own lattices. They're at 0 K, with one defect in a small periodic cell. Each migration barrier counts from the lowest state in its own cell, so a boundary that binds the mover can have a higher one than the crystal and still carry more. A migration barrier leaves out the cost of forming the defect. Antisites weren't sought beside a guest, while one of the host's own defects stands for any small group that was found with that atom less or more. Too few measurements could be compared to pass or fail our migration barriers in conducting compounds. The mean error of r²SCAN was 1.56 eV for 3 loosely measured activation energies of guests in films of TiN (205% of their size, with all of ours too high). Such measurements disagree widely, and a film may have open gaps between its grains. The perfect crystal's energy, from which a segregation energy counts, is corrected to a cell of 432 sites, by a method's own change there, or else by that of r²SCAN (or RPBE, for RPBE+D4). In MoSi2 and WSi2 a defect's energy can converge slowly with the cell's size. So a weak binding's sign may differ at a lower coverage. "}, {"for": ["(112)[1-10] symmetric tilt boundary"], "about": "r²SCAN forms and saddles in the DFT code, from a learned potential's search, with the other methods as single points on those structures, scaled to their own lattices. They're at 0 K, with one defect in a small periodic cell. Each migration barrier counts from the lowest state in its own cell, so a boundary that binds the mover can have a higher one than the crystal and still carry more. A migration barrier leaves out the cost of forming the defect. Antisites weren't sought beside a guest, while one of the host's own defects stands for any small group that was found with that atom less or more. Too few measurements could be compared to pass or fail our migration barriers in conducting compounds. The mean error of r²SCAN was 1.56 eV for 3 loosely measured activation energies of guests in films of TiN (205% of their size, with all of ours too high). Such measurements disagree widely, and a film may have open gaps between its grains. In MoSi2 and WSi2 a defect's energy can converge slowly with the cell's size. So a weak binding's sign may differ at a lower coverage. For Si sites at this twin the two cells' errors mostly cancel, so the perfect crystal's usual cell is kept. "}], "members": [{"member": "(211) twin boundary", "r²SCAN": -2.45, "PBEsol": -2.39, "RPBE": -2.13}, {"member": "(112)[1-10] symmetric tilt boundary", "note": "For Ta in place of Si, with one Si vacancy, at the boundary: its highest hop along [1-10] moves 4 atoms at once, by 7.6 Å in all, in a cell only 9.1 Å wide, so its barrier may depend on that width.", "r²SCAN": -3.03, "PBEsol": -3.14, "RPBE": -2.8}, {"member": "(114)[1-10] symmetric tilt boundary", "r²SCAN": -3.29, "PBEsol": -3.26, "RPBE": -2.92}], "agreement": {"margin": 0.05, "all methods": {"on_each_member's_sign": {"agree": 3, "disagree": 0}, "on_each_pair's_order": {"agree": 3, "disagree": 0}}, "PBEsol against r²SCAN": {"on_each_member's_sign": {"agree": 3, "disagree": 0}, "on_each_pair's_order": {"agree": 3, "disagree": 0}, "mean_difference": -0.00667, "mean_absolute_difference_as_percent_of_the_mean_size": 2.3, "mean_absolute_difference_in_changes_between_members_as_percent_of_their_mean_size": 20.2}, "RPBE against r²SCAN": {"on_each_member's_sign": {"agree": 3, "disagree": 0}, "on_each_pair's_order": {"agree": 3, "disagree": 0}, "mean_difference": 0.307, "mean_absolute_difference_as_percent_of_the_mean_size": 10.5, "mean_absolute_difference_in_changes_between_members_as_percent_of_their_mean_size": 16.7}}}, {"quantity": "migration barrier in the easiest direction less the perfect crystal's, in eV", "methods_and_checks": ["r²SCAN forms and saddles in the DFT code, from a learned potential's search, with the other methods as single points on those structures, scaled to their own lattices. They're at 0 K, with one defect in a small periodic cell. Each migration barrier counts from the lowest state in its own cell, so a boundary that binds the mover can have a higher one than the crystal and still carry more. A migration barrier leaves out the cost of forming the defect. Antisites weren't sought beside a guest, while one of the host's own defects stands for any small group that was found with that atom less or more. Too few measurements could be compared to pass or fail our migration barriers in conducting compounds. The mean error of r²SCAN was 1.56 eV for 3 loosely measured activation energies of guests in films of TiN (205% of their size, with all of ours too high). Such measurements disagree widely, and a film may have open gaps between its grains."], "members": [{"member": "(211) twin boundary", "r²SCAN": 2.21, "PBEsol": 2.05, "RPBE": 1.9}, {"member": "(112)[1-10] symmetric tilt boundary", "note": "For Ta in place of Si, with one Si vacancy, at the boundary: its highest hop along [1-10] moves 4 atoms at once, by 7.6 Å in all, in a cell only 9.1 Å wide, so its barrier may depend on that width.", "r²SCAN": 1.84, "PBEsol": 1.84, "RPBE": 1.65}, {"member": "(114)[1-10] symmetric tilt boundary", "r²SCAN": 1.46, "PBEsol": 1.35, "RPBE": 1.25}], "agreement": {"margin": 0.05, "all methods": {"on_each_member's_sign": {"agree": 3, "disagree": 0}, "on_each_pair's_order": {"agree": 3, "disagree": 0}}, "PBEsol against r²SCAN": {"on_each_member's_sign": {"agree": 3, "disagree": 0}, "on_each_pair's_order": {"agree": 3, "disagree": 0}, "mean_difference": -0.09, "mean_absolute_difference_as_percent_of_the_mean_size": 4.9, "mean_absolute_difference_in_changes_between_members_as_percent_of_their_mean_size": 21.3}, "RPBE against r²SCAN": {"on_each_member's_sign": {"agree": 3, "disagree": 0}, "on_each_pair's_order": {"agree": 3, "disagree": 0}, "mean_difference": -0.237, "mean_absolute_difference_as_percent_of_the_mean_size": 12.9, "mean_absolute_difference_in_changes_between_members_as_percent_of_their_mean_size": 16.0}}}, {"quantity": "activation energy of that mover's dilute flux in the easiest direction less the perfect crystal's, in eV (with the segregation energy counted)", "methods_and_checks": [{"for": ["(112)[1-10] symmetric tilt boundary"], "about": "r²SCAN forms and saddles in the DFT code, from a learned potential's search, with the other methods as single points on those structures, scaled to their own lattices. They're at 0 K, with one defect in a small periodic cell. Each migration barrier counts from the lowest state in its own cell, so a boundary that binds the mover can have a higher one than the crystal and still carry more. A migration barrier leaves out the cost of forming the defect. Antisites weren't sought beside a guest, while one of the host's own defects stands for any small group that was found with that atom less or more. Too few measurements could be compared to pass or fail our migration barriers in conducting compounds. The mean error of r²SCAN was 1.56 eV for 3 loosely measured activation energies of guests in films of TiN (205% of their size, with all of ours too high). Such measurements disagree widely, and a film may have open gaps between its grains. In MoSi2 and WSi2 a defect's energy can converge slowly with the cell's size. So a weak binding's sign may differ at a lower coverage. For Si sites at this twin the two cells' errors mostly cancel, so the perfect crystal's usual cell is kept. "}, {"for": ["(114)[1-10] symmetric tilt boundary"], "about": "r²SCAN forms and saddles in the DFT code, from a learned potential's search, with the other methods as single points on those structures, scaled to their own lattices. They're at 0 K, with one defect in a small periodic cell. Each migration barrier counts from the lowest state in its own cell, so a boundary that binds the mover can have a higher one than the crystal and still carry more. A migration barrier leaves out the cost of forming the defect. Antisites weren't sought beside a guest, while one of the host's own defects stands for any small group that was found with that atom less or more. Too few measurements could be compared to pass or fail our migration barriers in conducting compounds. The mean error of r²SCAN was 1.56 eV for 3 loosely measured activation energies of guests in films of TiN (205% of their size, with all of ours too high). Such measurements disagree widely, and a film may have open gaps between its grains. The perfect crystal's energy, from which a segregation energy counts, is corrected to a cell of 432 sites, by a method's own change there, or else by that of r²SCAN (or RPBE, for RPBE+D4). In MoSi2 and WSi2 a defect's energy can converge slowly with the cell's size. So a weak binding's sign may differ at a lower coverage. "}], "members": [{"member": "(112)[1-10] symmetric tilt boundary", "note": "For Ta in place of Si, with one Si vacancy, at the boundary: its highest hop along [1-10] moves 4 atoms at once, by 7.6 Å in all, in a cell only 9.1 Å wide, so its barrier may depend on that width.", "r²SCAN": -1.19, "PBEsol": -1.3, "RPBE": -1.15}, {"member": "(114)[1-10] symmetric tilt boundary", "r²SCAN": -1.83, "PBEsol": -1.91, "RPBE": -1.67}], "agreement": {"margin": 0.05, "all methods": {"on_each_member's_sign": {"agree": 2, "disagree": 0}, "on_each_pair's_order": {"agree": 1, "disagree": 0}}, "PBEsol against r²SCAN": {"on_each_member's_sign": {"agree": 2, "disagree": 0}, "on_each_pair's_order": {"agree": 1, "disagree": 0}, "mean_difference": -0.095, "mean_absolute_difference_as_percent_of_the_mean_size": 6.3, "mean_absolute_difference_in_changes_between_members_as_percent_of_their_mean_size": 4.7}, "RPBE against r²SCAN": {"on_each_member's_sign": {"agree": 2, "disagree": 0}, "on_each_pair's_order": {"agree": 1, "disagree": 0}, "mean_difference": 0.1, "mean_absolute_difference_as_percent_of_the_mean_size": 6.6, "mean_absolute_difference_in_changes_between_members_as_percent_of_their_mean_size": 18.8}}}]}